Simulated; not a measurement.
{"series": "Diffusion of Zn in place of Si, with one Si vacancy, along grain boundaries of NiSi2 (fluorite)", "what_changes": "the boundary", "about": "These values are gathered from the members' own records, and the series may have further members that aren't given here. A pair of members is compared in the methods that have both. The methods disagree on it if two put it in opposite orders, each by more than any stated margin, and it's otherwise too close to tell if one is within that margin. Signs are counted likewise. A percentage is null where the mean size is within the margin. Agreement between methods doesn't show that they're right.", "quantities": [{"quantity": "migration barrier in the easiest direction, in eV", "methods_and_checks": ["r²SCAN forms and saddles in the DFT code, from a learned potential's search, with the other methods as single points on those structures, scaled to their own lattices. They're at 0 K, with one defect in a small periodic cell. Each migration barrier counts from the lowest state in its own cell, so a boundary that binds the mover can have a higher one than the crystal and still carry more. A migration barrier leaves out the cost of forming the defect. Antisites weren't sought beside a guest, while one of the host's own defects stands for any small group that was found with that atom less or more. Too few measurements could be compared to pass or fail our migration barriers in conducting compounds. The mean error of r²SCAN was 1.56 eV for 3 loosely measured activation energies of guests in films of TiN (205% of their size, with all of ours too high). Such measurements disagree widely, and a film may have open gaps between its grains. "], "members": [{"member": "Σ11 (113)[1-10] symmetric tilt boundary", "r²SCAN": 1.89, "PBEsol": 1.57, "RPBE": 1.57}, {"member": "Σ5 (310)[001] symmetric tilt boundary", "note": "At the boundary a lone Si vacancy's lowest form has antisites in r²SCAN. Those weren't sought systematically beside the guest, so the pair may be only metastable, and its values don't compare with that vacancy's.", "r²SCAN": 1.34, "PBEsol": 1.15, "RPBE": 1.21}, {"member": "Σ5 (210)[001] symmetric tilt boundary", "r²SCAN": 1.2, "PBEsol": 1.04, "RPBE": 0.93}], "agreement": {"margin": 0.05, "all methods": {"on_each_member's_sign": {"agree": 3, "disagree": 0}, "on_each_pair's_order": {"agree": 3, "disagree": 0}}, "PBEsol against r²SCAN": {"on_each_member's_sign": {"agree": 3, "disagree": 0}, "on_each_pair's_order": {"agree": 3, "disagree": 0}, "mean_difference": -0.223, "mean_absolute_difference_as_percent_of_the_mean_size": 15.1, "mean_absolute_difference_in_changes_between_members_as_percent_of_their_mean_size": 23.2}, "RPBE against r²SCAN": {"on_each_member's_sign": {"agree": 3, "disagree": 0}, "on_each_pair's_order": {"agree": 3, "disagree": 0}, "mean_absolute_difference_as_percent_of_the_mean_size": 16.3, "mean_absolute_difference_in_changes_between_members_as_percent_of_their_mean_size": 27.5}}}, {"quantity": "segregation energy of the lowest state, in eV (negative where it's bound)", "methods_and_checks": ["r²SCAN forms and saddles in the DFT code, from a learned potential's search, with the other methods as single points on those structures, scaled to their own lattices. They're at 0 K, with one defect in a small periodic cell. Each migration barrier counts from the lowest state in its own cell, so a boundary that binds the mover can have a higher one than the crystal and still carry more. A migration barrier leaves out the cost of forming the defect. Antisites weren't sought beside a guest, while one of the host's own defects stands for any small group that was found with that atom less or more. Too few measurements could be compared to pass or fail our migration barriers in conducting compounds. The mean error of r²SCAN was 1.56 eV for 3 loosely measured activation energies of guests in films of TiN (205% of their size, with all of ours too high). Such measurements disagree widely, and a film may have open gaps between its grains. "], "members": [{"member": "Σ11 (113)[1-10] symmetric tilt boundary", "r²SCAN": -0.26, "PBEsol": -0.43, "RPBE": -0.64}, {"member": "Σ5 (310)[001] symmetric tilt boundary", "note": "At the boundary a lone Si vacancy's lowest form has antisites in r²SCAN. Those weren't sought systematically beside the guest, so the pair may be only metastable, and its values don't compare with that vacancy's."}, {"member": "Σ5 (210)[001] symmetric tilt boundary", "r²SCAN": 0.23, "PBEsol": 0.11, "RPBE": -0.04}]}, {"quantity": "migration barrier in the easiest direction less the perfect crystal's, in eV", "methods_and_checks": ["r²SCAN forms and saddles in the DFT code, from a learned potential's search, with the other methods as single points on those structures, scaled to their own lattices. They're at 0 K, with one defect in a small periodic cell. Each migration barrier counts from the lowest state in its own cell, so a boundary that binds the mover can have a higher one than the crystal and still carry more. A migration barrier leaves out the cost of forming the defect. Antisites weren't sought beside a guest, while one of the host's own defects stands for any small group that was found with that atom less or more. Too few measurements could be compared to pass or fail our migration barriers in conducting compounds. The mean error of r²SCAN was 1.56 eV for 3 loosely measured activation energies of guests in films of TiN (205% of their size, with all of ours too high). Such measurements disagree widely, and a film may have open gaps between its grains. "], "members": [{"member": "Σ11 (113)[1-10] symmetric tilt boundary", "r²SCAN": 0.42, "PBEsol": 0.23, "RPBE": 0.31}, {"member": "Σ5 (310)[001] symmetric tilt boundary", "note": "At the boundary a lone Si vacancy's lowest form has antisites in r²SCAN. Those weren't sought systematically beside the guest, so the pair may be only metastable, and its values don't compare with that vacancy's.", "r²SCAN": -0.12, "PBEsol": -0.19, "RPBE": -0.05}, {"member": "Σ5 (210)[001] symmetric tilt boundary", "r²SCAN": -0.26, "PBEsol": -0.3, "RPBE": -0.33}], "agreement": {"margin": 0.05, "all methods": {"on_each_member's_sign": {"agree": 2, "disagree": 0, "too_close_to_tell": 1}, "on_each_pair's_order": {"agree": 3, "disagree": 0}}, "PBEsol against r²SCAN": {"on_each_member's_sign": {"agree": 3, "disagree": 0}, "on_each_pair's_order": {"agree": 3, "disagree": 0}, "mean_difference": -0.1, "mean_absolute_difference_as_percent_of_the_mean_size": 37.5, "mean_absolute_difference_in_changes_between_members_as_percent_of_their_mean_size": 22.1}, "RPBE against r²SCAN": {"on_each_member's_sign": {"agree": 2, "disagree": 0, "too_close_to_tell": 1}, "on_each_pair's_order": {"agree": 3, "disagree": 0}, "mean_difference": -0.0367, "mean_absolute_difference_as_percent_of_the_mean_size": 31.2, "mean_absolute_difference_in_changes_between_members_as_percent_of_their_mean_size": 26.5}}}, {"quantity": "activation energy of that mover's dilute flux in the easiest direction less the perfect crystal's, in eV (with the segregation energy counted)", "methods_and_checks": ["r²SCAN forms and saddles in the DFT code, from a learned potential's search, with the other methods as single points on those structures, scaled to their own lattices. They're at 0 K, with one defect in a small periodic cell. Each migration barrier counts from the lowest state in its own cell, so a boundary that binds the mover can have a higher one than the crystal and still carry more. A migration barrier leaves out the cost of forming the defect. Antisites weren't sought beside a guest, while one of the host's own defects stands for any small group that was found with that atom less or more. Too few measurements could be compared to pass or fail our migration barriers in conducting compounds. The mean error of r²SCAN was 1.56 eV for 3 loosely measured activation energies of guests in films of TiN (205% of their size, with all of ours too high). Such measurements disagree widely, and a film may have open gaps between its grains. "], "members": [{"member": "Σ11 (113)[1-10] symmetric tilt boundary", "r²SCAN": 0.16, "RPBE": -0.34}, {"member": "Σ5 (310)[001] symmetric tilt boundary", "note": "At the boundary a lone Si vacancy's lowest form has antisites in r²SCAN. Those weren't sought systematically beside the guest, so the pair may be only metastable, and its values don't compare with that vacancy's."}, {"member": "Σ5 (210)[001] symmetric tilt boundary", "r²SCAN": -0.04, "PBEsol": -0.19, "RPBE": -0.37}]}]}